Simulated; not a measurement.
{"title": "O dissolved in NbC, between its sites and at its vacancies", "series": ["Light impurities in NbC, at C vacancies", "Light impurities in NbC, at Nb vacancies", "Light impurities in NbC, between the sites", "O in conducting carbides, at vacancies", "O in conducting carbides, between the sites"], "method": "Plane-wave PAW DFT in VASP 6.6.1, in a neutral periodic cell of the ideal crystal, of fixed size, with no spin–orbit coupling. The supercells have no spin, though PBEsol tested the guest's main structures for a moment. The learned potentials PET-OMat-S 1.0 and PET-MAD-S 1.6 proposed structures and shaped the optimiser's steps, and give none of the values. r²SCAN relaxed them with quicker settings: a coarse 2×2×2 k-mesh, a smearing of 0.2 eV, a cutoff of 400 eV, and softer PAW datasets, some with fewer semicore shells. Those also gave the guest's force constants, by central differences with the host held still. Its final energies are single points at 500 eV, with the recommended or harder datasets, on a 5×5×5 mesh in the coarse mesh's density (Harris's energy), extrapolated from a smearing of 0.1 eV to none. For those each structure was given any symmetry that it had within 0.1 Å, and stretched to those datasets' lattice, which was relaxed at 800 eV. r²SCAN+rVV10, PBEsol and RPBE gave single points at those structures on the coarse mesh, stretched to each one's own lattice (for r²SCAN+rVV10 only to first order, by the pressure), and take r²SCAN's correction for the mesh and its force constants. Each relaxed its own gases and elements.", "search": "Each potential relaxed the guest from starts all over the crystal and within 2.8 Å of each vacancy, and shook the lowest forms. Forms with a neighbour of another element in the vacancy, and the guest at that neighbour's site, were also sought. r²SCAN screened the unlike low ones by single points, and relaxed the likeliest. A lower form can be missed, and the guest meets no other defect or guest. Twenty random cases were searched again, harder and from another seed but with the same potentials. They gave no lower interstitial, and one trap that was 0.04 eV lower. ", "definitions": "A solution energy is that of putting one guest atom in the crystal, in the lowest form found, and is positive where that costs energy. It's static unless it has the zero-point energies, of the guest and the gas alone. At a vacancy the guest may take the empty site or lie beside it, and the removed atom joins its own pure element (diamond; body-centred cubic Nb), so those energies are lower in a crystal that is poor in that element, and the sites are not for one equilibrium. A binding energy is that gained when an interstitial guest meets a vacancy that is already there. A solubility is the guests per host atom in equilibrium with 1 bar of each named gas, for an ideal gas and guests that don't meet. Above about −2 it only says how far the guest's activity must fall for the solution to be dilute, and any compound that the guest forms with the host would cap it. Values at a temperature count the guest's own harmonic vibrations and its equivalent places, but not the host's vibrations, expansion, melting or changes of phase, which can be worth a decade or two. A relaxation volume is the defect's swelling of the crystal at a fixed shape: the rise in the cell's pressure times its volume, over the bulk modulus for an even scaling of the perfect crystal. A free crystal's can differ much where the crystal is anisotropic or its atoms shift under pressure, and a small one even in sign. The strain energy is roughly what the even swelling would release, and hasn't been taken off.", "known_errors": "We found no sound measurement for this sort of guest and host, so these values are unchecked. In tests, a still finer mesh moved solution and binding energies by up to 0.07 eV (6%) in eight cases, harder datasets at 600 eV by up to 0.04 eV (1%) in six, and a self-consistent density moved five solution energies by up to 0.03 eV (1%). Seventeen metals' vacancies were within 3% of a second program's. The fine mesh's own correction can be 0.6 eV (20 to 60%), so the other methods, which borrow it, aren't wholly independent. The cell's size wasn't tested. Relaxation volumes come from the coarse mesh, and were up to 12% off for five interstitials, and probably about 20% for copper's vacancy, though one doubtful test gave 50%.", "host": {"name": "NbC", "structure": "rock salt", "space_group": "Fm-3m (225)", "r²SCAN lattice constants, Å": [4.479, 4.479, 4.479], "r²SCAN bulk modulus, under a uniform stretch with no relaxation, GPa": 312, "supercell": "128 sites, about 13 Å or more from their images", "formation energy, eV per atom": {"r²SCAN": -0.69, "r²SCAN+rVV10": -0.7, "PBEsol": -0.64, "RPBE": -0.61}, "r²SCAN mean Bader charges, e": {"Nb": 1.81, "C": -1.81}}, "forms": {"as an interstitial": {"solution energy, eV": {"from O₂ gas": {"static": {"r²SCAN": 1.33, "r²SCAN+rVV10": 1.28, "PBEsol": 1.43, "RPBE": 1.82}, "with zero-point energies": {"r²SCAN": 1.34, "r²SCAN+rVV10": 1.29, "PBEsol": 1.44, "RPBE": 1.83}}, "from H₂O, leaving H₂": {"static": {"r²SCAN": 3.82, "r²SCAN+rVV10": 3.76, "PBEsol": 4.06, "RPBE": 4.19}, "with zero-point energies": {"r²SCAN": 3.58, "r²SCAN+rVV10": 3.52, "PBEsol": 3.82, "RPBE": 3.95}}}, "agreement": "r²SCAN, r²SCAN+rVV10, PBEsol and RPBE put the static solution energy from O₂ gas from 1.28 to 1.82 eV, a spread of 41% of r²SCAN's value.", "log₁₀ of the solubility in this form": {"under O₂": {"100 °C": {"r²SCAN": -21.3, "r²SCAN+rVV10": -20.6, "PBEsol": -22.7, "RPBE": -28.0}, "400 °C": {"r²SCAN": -13.2, "r²SCAN+rVV10": -12.8, "PBEsol": -14.0, "RPBE": -16.9}, "800 °C": {"r²SCAN": -9.3, "r²SCAN+rVV10": -9.1, "PBEsol": -9.9, "RPBE": -11.7}}, "under H₂O and H₂": {"100 °C": {"r²SCAN": -49.6, "r²SCAN+rVV10": -48.9, "PBEsol": -53.0, "RPBE": -54.7}, "400 °C": {"r²SCAN": -27.7, "r²SCAN+rVV10": -27.3, "PBEsol": -29.7, "RPBE": -30.6}, "800 °C": {"r²SCAN": -17.4, "r²SCAN+rVV10": -17.1, "PBEsol": -18.7, "RPBE": -19.2}}}, "r²SCAN's lowest form": {"form": "The guest is on a site of C, 0.29 Å from its centre. An atom of C (2.5 Å from the guest) lies off the sites, or shares one.", "guest's nearest atoms' distances, Å": {"Nb": [2.23, 2.25, 2.25, 2.51, 2.51, 2.7], "C": [2.54]}, "guest's Bader charge, e": -1.37, "guest's Bader volume, Å³": 10.7, "quanta of the guest's vibrations, meV": [36, 37, 47], "relaxation volume, Å³": 9.1, "strain energy of the fixed cell, eV": 0.06, "atoms around the guest (x y z from it, Å)": "Nb 0.14 2.22 -0.14; Nb -2.24 -0.17 -0.14; Nb 0.14 -0.17 2.24; Nb 0.23 -0.14 -2.50; Nb 2.50 -0.14 -0.23; C 1.27 -1.79 -1.27; Nb -0.05 -2.70 0.05; C 0.15 2.07 2.10; C -2.10 2.07 -0.15; C -2.10 -0.18 2.10; C 2.38 -0.19 2.06; C -2.06 -0.19 -2.38; C 2.40 2.07 -0.16; C 0.16 2.07 -2.40; C -2.16 -2.45 -0.13; C 0.13 -2.45 2.16; C 0.32 -2.43 -2.24; C 2.24 -2.43 -0.32"}, "other low forms": [{"static energy over that form, eV": {"r²SCAN": 0.08, "r²SCAN+rVV10": 0.09, "PBEsol": 0.27, "RPBE": 0.16}, "in r²SCAN": {"form": "The guest is on a site of C, 0.36 Å from its centre. An atom of C (2.5 Å from the guest) lies off the sites, or shares one.", "guest's nearest atoms' distances, Å": {"Nb": [2.18, 2.18, 2.3, 2.35, 2.72, 2.72], "C": [2.47]}, "guest's Bader charge, e": -1.35, "guest's Bader volume, Å³": 10.4, "quanta of the guest's vibrations, meV": [37, 40, 52], "relaxation volume, Å³": 10.4, "strain energy of the fixed cell, eV": 0.07, "atoms around the guest (x y z from it, Å)": "Nb 0.10 -0.23 2.17; Nb 0.10 2.17 -0.23; Nb -2.28 -0.23 -0.23; Nb 2.27 -0.41 -0.41; C 0.93 -1.62 -1.62; Nb 0.02 -2.72 -0.08; Nb 0.02 -0.08 -2.72; C 0.10 2.02 2.02; C -2.15 2.01 -0.24; C -2.15 -0.24 2.01; C 2.33 -0.26 1.96; C 2.33 1.96 -0.26; C 0.09 2.06 -2.51; C 0.09 -2.51 2.06; C -2.14 -0.23 -2.50; C -2.14 -2.50 -0.23; C 0.17 -2.46 -2.46"}}]}, "at the C vacancy": {"lone vacancy's formation energy, eV": {"r²SCAN": 0.19, "RPBE": 0.03}, "solution energy, with the making of the vacancy, eV": {"from O₂ gas": {"static": {"r²SCAN": -3.03, "r²SCAN+rVV10": -3.11, "PBEsol": -2.77, "RPBE": -2.31}, "with zero-point energies": {"r²SCAN": -3.02, "r²SCAN+rVV10": -3.1, "PBEsol": -2.77, "RPBE": -2.3}}, "from H₂O, leaving H₂": {"static": {"r²SCAN": -0.54, "r²SCAN+rVV10": -0.62, "PBEsol": -0.14, "RPBE": 0.05}, "with zero-point energies": {"r²SCAN": -0.79, "r²SCAN+rVV10": -0.87, "PBEsol": -0.38, "RPBE": -0.18}}}, "binding energy, eV": {"static": {"r²SCAN": 4.55, "r²SCAN+rVV10": 4.65, "PBEsol": 4.34, "RPBE": 4.17}, "with zero-point energies": {"r²SCAN": 4.55, "r²SCAN+rVV10": 4.66, "PBEsol": 4.35, "RPBE": 4.17}}, "log₁₀ of the vacancies per host atom that would trap half of the guests": {"100 °C": {"r²SCAN": -60.4, "r²SCAN+rVV10": -61.8, "PBEsol": -57.7, "RPBE": -55.3}, "400 °C": {"r²SCAN": -33.0, "r²SCAN+rVV10": -33.8, "PBEsol": -31.5, "RPBE": -30.2}, "800 °C": {"r²SCAN": -20.2, "r²SCAN+rVV10": -20.7, "PBEsol": -19.4, "RPBE": -18.5}}, "in r²SCAN": {"form": "The guest is on a site of C, 0.0 Å from its centre.", "guest's nearest atoms' distances, Å": {"Nb": [2.39, 2.39, 2.39, 2.39, 2.39, 2.39]}, "guest's Bader charge, e": -1.41, "guest's Bader volume, Å³": 11.2, "quanta of the guest's vibrations, meV": [38, 38, 38], "relaxation volume, Å³": 1.0, "strain energy of the fixed cell, eV": 0.0, "atoms around the guest (x y z from it, Å)": "Nb -2.39 0.00 0.00; Nb 0.00 -2.39 0.00; Nb 0.00 0.00 2.39; Nb 0.00 0.00 -2.39; Nb 0.00 2.39 0.00; Nb 2.39 0.00 0.00; C 0.00 2.24 2.24; C 0.00 -2.24 -2.24; C 2.24 0.00 2.24; C 2.24 -2.24 0.00; C -2.24 0.00 -2.24; C -2.24 2.24 0.00; C 2.24 2.24 0.00; C 2.24 0.00 -2.24; C 0.00 2.24 -2.24; C -2.24 -2.24 0.00; C -2.24 0.00 2.24; C 0.00 -2.24 2.24"}}, "at the Nb vacancy": {"lone vacancy's formation energy, eV": {"r²SCAN": 4.51, "r²SCAN+rVV10": 4.71, "PBEsol": 5.09, "RPBE": 4.35}, "solution energy, with the making of the vacancy, eV": {"from O₂ gas": {"static": {"r²SCAN": 2.14, "r²SCAN+rVV10": 2.18, "PBEsol": 2.37, "RPBE": 2.4}, "with zero-point energies": {"r²SCAN": 2.15, "r²SCAN+rVV10": 2.19, "PBEsol": 2.38, "RPBE": 2.41}}, "from H₂O, leaving H₂": {"static": {"r²SCAN": 4.63, "r²SCAN+rVV10": 4.67, "PBEsol": 5.01, "RPBE": 4.76}, "with zero-point energies": {"r²SCAN": 4.39, "r²SCAN+rVV10": 4.43, "PBEsol": 4.77, "RPBE": 4.53}}}, "binding energy, eV": {"static": {"r²SCAN": 3.7, "r²SCAN+rVV10": 3.81, "PBEsol": 4.15, "RPBE": 3.77}, "with zero-point energies": {"r²SCAN": 3.7, "r²SCAN+rVV10": 3.81, "PBEsol": 4.15, "RPBE": 3.76}}, "agreement": "r²SCAN, r²SCAN+rVV10, PBEsol and RPBE put the static binding energy from 3.70 to 4.15 eV, a spread of 12% of r²SCAN's value.", "log₁₀ of the vacancies per host atom that would trap half of the guests": {"100 °C": {"r²SCAN": -50.2, "r²SCAN+rVV10": -51.7, "PBEsol": -56.3, "RPBE": -51.1}, "400 °C": {"r²SCAN": -27.9, "r²SCAN+rVV10": -28.7, "PBEsol": -31.3, "RPBE": -28.4}, "800 °C": {"r²SCAN": -17.5, "r²SCAN+rVV10": -18.0, "PBEsol": -19.7, "RPBE": -17.9}}, "in r²SCAN": {"form": "The guest is on a site of C, 0.17 Å from its centre. Site with no atom of its own within 0.7 Å: Nb (2.4 Å from the guest). An atom of C (3.1 Å from the guest) lies off the sites, or shares one.", "guest's nearest atoms' distances, Å": {"Nb": [2.22, 2.35, 2.35, 2.38, 2.38]}, "guest's Bader charge, e": -1.35, "guest's Bader volume, Å³": 11.5, "quanta of the guest's vibrations, meV": [38, 38, 49], "relaxation volume, Å³": -2.6, "strain energy of the fixed cell, eV": 0.0, "atoms around the guest (x y z from it, Å)": "Nb 2.22 0.00 0.00; Nb -0.24 -2.34 0.01; Nb -0.24 0.01 -2.34; Nb -0.21 0.01 2.37; Nb -0.21 2.37 0.01; C -2.41 1.84 0.03; C -2.41 0.03 1.84; C 2.08 -2.23 0.01; C 2.08 0.01 -2.23; C 2.06 0.02 2.26; C 2.06 2.26 0.02; C -2.96 0.57 0.57; C -0.17 -2.23 -2.23; C -0.17 2.25 -2.22; C -0.17 -2.22 2.25; C -0.17 2.26 2.26; C -2.41 0.01 -2.30; C -2.41 -2.30 0.01"}}}, "run_times": ["a perfect crystal, relaxed in r²SCAN in VASP, 4 runs (1 to 2 atoms): 56 to 140 s each on 32 vCPUs (AMD EPYC, Intel Xeon).", "a perfect crystal, relaxed in PBEsol in VASP, 3 runs (1 to 2 atoms): 43 to 53 s each on 32 vCPUs (AMD EPYC, Intel Xeon).", "a perfect crystal, relaxed in RPBE in VASP, 3 runs (1 to 2 atoms): 35 to 64 s each on 32 vCPUs (AMD EPYC, Intel Xeon).", "a perfect crystal, relaxed in r²SCAN+rVV10 in VASP, 3 runs (1 to 2 atoms): 68 to 127 s each on 32 vCPUs (AMD EPYC).", "a reference gas, relaxed in r²SCAN in VASP, with its vibrations, 3 runs (2 to 3 atoms): 197 to 478 s each on 16 vCPUs (AMD EPYC).", "a reference gas, relaxed in PBEsol in VASP, with its vibrations, 3 runs (2 to 3 atoms): 195 to 297 s each on 16 vCPUs (AMD EPYC, Intel Xeon).", "a reference gas, relaxed in RPBE in VASP, with its vibrations, 3 runs (2 to 3 atoms): 90 to 297 s each on 16 vCPUs (AMD EPYC, Intel Xeon).", "a reference gas, relaxed in r²SCAN+rVV10 in VASP, with its vibrations, 3 runs (2 to 3 atoms): 550 to 1,077 s each on 16 vCPUs (AMD EPYC).", "single points in r²SCAN and r²SCAN+rVV10 in VASP, with Bader charges by critic2, and r²SCAN's levels on the fine mesh, 8 runs (127 to 129 atoms): 2,952 to 22,862 s each on 32 vCPUs (AMD EPYC, Intel Xeon).", "a PBEsol single point in VASP, on the coarse mesh, 8 runs (127 to 129 atoms): 1,002 to 1,577 s each on 16 vCPUs (AMD EPYC, Intel Xeon).", "a RPBE single point in VASP, on the coarse mesh, 8 runs (127 to 129 atoms): 1,152 to 3,766 s each on 16 vCPUs (AMD EPYC, Intel Xeon).", "a search for forms and paths with the learned potential PET-OMat-S 1.0, which only proposes structures (129 atoms): 1,923 s on 8 vCPUs (AMD EPYC).", "a search for forms and paths with the learned potential PET-MAD-S 1.6, which only proposes structures (129 atoms): 4,794 s on 8 vCPUs (AMD EPYC).", "the choice of the next runs, with any further paths from the learned potential PET-OMat-S 1.0, 8 runs: 4 to 77 s each on 4 vCPUs (AMD EPYC, Intel Xeon).", "a r²SCAN single point in VASP, to screen a proposed structure, 53 runs (127 to 129 atoms): 615 to 1,771 s each on 16 vCPUs (AMD EPYC, Intel Xeon).", "a r²SCAN relaxation in VASP, with the guest's force constants, 6 runs (128 to 129 atoms): 1,884 to 5,469 s each on 32 vCPUs (AMD EPYC, Intel Xeon).", "a r²SCAN search for a saddle in VASP, with the guest's force constants and a descent to its ends, 3 runs (129 atoms): 3,255 to 10,649 s each on 32 vCPUs (AMD EPYC, Intel Xeon).", "a r²SCAN search for a saddle in VASP, from an elastic band, with the guest's force constants and a descent to its ends, 2 runs (129 atoms): 19,233 to 32,545 s each on 32 vCPUs (AMD EPYC).", "PBEsol single points in VASP, with and without spin, 4 runs (128 to 129 atoms): 2,187 to 2,781 s each on 16 vCPUs (AMD EPYC, Intel Xeon).", "a search for single sites' forms with the learned potential PET-MAD-S 1.6, which only proposes structures, 2 runs (127 atoms): 446 to 506 s each on 4 vCPUs (Intel Xeon).", "a search for single sites' forms with the learned potential PET-OMat-S 1.0, which only proposes structures, 2 runs (127 atoms): 286 to 416 s each on 4 vCPUs (Intel Xeon).", "a r²SCAN relaxation in VASP, 2 runs (127 atoms): 3,131 to 4,666 s each on 32 vCPUs (Intel Xeon).", "a search for the guest's forms at a vacancy with the learned potential PET-OMat-S 1.0, which only proposes structures, 4 runs (128 atoms): 119 to 190 s each on 8 vCPUs (AMD EPYC).", "a search for the guest's forms at a vacancy with the learned potential PET-MAD-S 1.6, which only proposes structures, 2 runs (128 atoms): 227 to 276 s each on 8 vCPUs (AMD EPYC)."]}